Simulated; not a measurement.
{"formula": "Ba2RhTaO6", "space_group": "P6_3/mmc", "property": "orbital make-up of the electronic states", "method": {"name": "r²SCAN, with Löwdin's projections of the states", "program": "our DFT code", "known_error": "In our tests on 61 crystals, our DFT code and VASP agreed within 0.05 eV on a centre and 1 point on a share nine times in ten, but another choice of orbitals often changes a share by 10 to 60% of itself, and typically moves a centre by 0.1 eV, or by 0.3 for an early metal's d and 0.7 for a metal's p."}, "notes": ["Our DFT code projects the states on free atoms' orbitals, made orthogonal by Löwdin's method, and our own script averages over energy, so counts and shares are approximate.", "A shell's centre is the mean energy of the middle 80% of its filled states, over all its element's atoms, and its marks are the means around their 10% and 90% points. Its count includes its share of the bonds, so a formally empty shell has one too.", "What a shell has below the lowest energy that is counted, as in the 2s bands of N, O and F, is left out, so its count can be short.", "Energies are from the valence-band top, and states are counted down to −12 eV, or −17 for Ba 5p. A shell may have gaps between its marks, so its centre is a mean and needn't be a level. Weight in a distant band can pull a mark far out, and the centre too.", "The shares of the highest filled and the lowest empty state are means over any states that are degenerate with them. Those within 0.3 eV can differ, since a flatter band nearby can outweigh that state.", "The rest of the states lies in shells that aren't named, such as most elements' outer s, or in no orbital, as between the atoms. Most metals' empty p shells aren't projected on, so their neighbours' counts and shares take in part of that weight.", "The empty d shell of Ba is projected on for the shares, and not for the counts.", "The d shell of Ba is wide enough to take in part of the neighbours' states, so its weight in the filled states can be too high.", "These states are calculated without spin–orbit coupling, which would split Ba 5p and Ta 5d.", "The remaining notes are on the crystal's structure and ground state.", "In our tests on compounds of Rh, Ir, Pd, Pt or Au with oxygen or a halogen, the gap in r²SCAN was typically 30 to 50% narrower than HSE06's, which may itself be too wide."], "values": {"filled_shells": {"Ba 5p": {"electrons_per_atom": 5.9, "centre_eV": -12.06, "lower_mark_eV": -12.4, "upper_mark_eV": -10.6}, "Rh 4d": {"electrons_per_atom": 7.3, "centre_eV": -2.56, "lower_mark_eV": -5.9, "upper_mark_eV": -0.2}, "Ta 5d": {"electrons_per_atom": 2.4, "centre_eV": -5.18, "lower_mark_eV": -6.7, "upper_mark_eV": -2.8}, "O 2p": {"electrons_per_atom": 5.0, "centre_eV": -3.82, "lower_mark_eV": -6.1, "upper_mark_eV": -1.8}}, "shares_within_0.3_eV_of_the_valence_band_top_percent": {"Rh 4d": 63, "O 2p": 32, "Ba 5d": 2, "Ta 5d": 1, "the rest": 2}, "shares_within_0.3_eV_of_the_conduction_band_bottom_percent": {"Rh 4d": 54, "O 2p": 28, "Ta 5d": 5, "Ba 5d": 4, "the rest": 9}, "shares_of_the_highest_filled_state_percent": {"Rh 4d": 57, "O 2p": 39, "Ba 5d": 2, "the rest": 2}, "shares_of_the_lowest_empty_state_percent": {"Rh 4d": 54, "O 2p": 26, "Ta 5d": 7, "Ba 5d": 5, "the rest": 8}}, "structure": {"cell": {"a": 5.759, "c": 19.156}, "sites": [["Ba", "2a", 0, 0, 0], ["Ba", "2c", "1/3", "2/3", 0.25], ["Ba", "4f", "1/3", "2/3", 0.6399], ["Rh", "4e", 0, 0, 0.1795], ["Ta", "4f", "1/3", "2/3", 0.0627], ["O", "6g", 0.5, 0, 0], ["O", "6h", 0.8487, 0.6974, 0.25], ["O", "12k", 0.1716, 0.3432, 0.1186]], "relaxed_in": "r²SCAN", "starting_structure": "a guess, made by putting other elements into another crystal's structure, and relaxing or resizing it with learned potentials"}, "ground_state": {"method": "r²SCAN", "program": "our DFT code", "energy_above_hull_meV_per_atom": 0, "magnetic_order": "none"}, "notes_on_the_results": {"notes": ["The highest energy at which Ba 5p holds most of the states is −11.64 eV, and the next band begins 4.85 eV above that."]}, "run_times": {"this_property": ["Our DFT code, r²SCAN single point with density of states, 2 runs (40 atoms, 75 k-points, 363-point k-mesh for the density of states): 41 to 57 s each on 16 vCPUs (AMD EPYC).", "Of these, the runs added for the analysis of the shells (methods run: r²SCAN) used 11 vCPU-minutes.", "Of these, the runs added for the analysis of the band edges (methods run: r²SCAN) used 15 vCPU-minutes.", "A calculation may also rest on runs that weren't added for it."]}}